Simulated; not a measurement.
{"material": "P-1 In₄Sn₃O₁₂(001) on Fm-3m Li₂Se(111)", "family": "junctions of semiconductors and insulators", "design": {"substrate": "Li2Se", "film": "In4Sn3O12", "fit": 1}, "method": "One abrupt interface between two stoichiometric slabs in vacuum, at 0 K, with the film strained to the substrate. Indices are on the axes of each space group's standard setting. Each crystal was relaxed beforehand in r²SCAN+rVV10 in VASP. The learned potential PET-MAD ranked its faces and endings, and with D3 chose the arrangement, and but for magnetic metals and some other magnets set the film's thinning and inner displacements and each slab's far face, which DFT holds as they are. r²SCAN+rVV10 in our DFT code (PAW, 480 eV, dipole correction) relaxed up to 6 Å on each side of the interface, and the same atoms of each slab alone, for up to three pairs of endings. The values are those of the pair with the highest work of separation less the cost of its two cuts, which is the potential's less what the bare slabs gain in DFT. Band edges are those of the unstrained bulk crystals in HSE06, plus any spin–orbit shift from r²SCAN in VASP, lined up by the atoms' potentials in each slab's middle, and followed to the interface along any field there.", "check_against_measurements": {"summary": "The valence offsets were compared with published measurements on 103 pairs, whatever face was measured, and the conduction offsets on 40, many of them derived from measured gaps. They were 0.91 and 0.93 eV off (root mean square). Half of the valence offsets were within 0.38 eV, but 19 missed by over 1 eV, and the worst by 3.9 eV. Sorted afterwards, those with a face that is said to be made neutral by a partly filled plane, or with a warning of a field, did no better than predicting no change, and those with a gap of over 6 eV were about 1.2 eV off. The work and the dipole are unchecked. About a fifth of the library was added after this comparison: most of its magnets, ordered alloys and semimetals, every crystal of over 24 atoms, and those with Pr, Nd or a noble gas.", "properties": {"valence offset": {"bar": "missed, with a mean error in a change of 0.92 eV, against a bar of 0.35 and 1.76 for predicting no change", "least_change_taken_as_resolved": "0.95 eV"}, "conduction offset": {"bar": "missed, with a mean error in a change of 0.70 eV, against a bar of 0.35 and 1.42 for predicting no change", "least_change_taken_as_resolved": "0.95 eV"}}}, "known_limit": "Our DFT code often warns that a k-mesh, which is shifted off Γ, lacks the crystal's symmetry. For 107 bulk crystals with that warning, the HSE06 gaps were within 0.1 eV of VASP's. Its effect on the slabs is untested.", "warnings": ["Only those faces of In₄Sn₃O₁₂ that have small cells were tried, so it may have one of lower energy.", "In₄Sn₃O₁₂ is an ordered cell, which stands for a crystal whose mixed atoms are usually disordered.", "Nothing tests how far the two crystals would react in time, or whether this interface could be grown. Other faces, endings or oxygen contents can give very different values."], "caution": "Some of these results are doubtful; see the notes after them.", "substrate": {"formula": "Li2Se", "space_group": "Fm-3m", "lattice_lengths_A": [5.954, 5.954, 5.954], "face": "(111)", "cells_in_the_ending": 1, "outer_planes_before_relaxing": "Li, Se at 0.9 Å, Li at 1.7 Å", "on_the_relaxed_bare_face": "each element's outermost atom lies at a depth of 0.0 Å for Li and 0.7 Å for Se", "hse06_gap_eV": 3.68, "r2scan_rvv10_gap_without_spin_orbit_coupling_eV": 3.4, "spin_orbit_coupling_included": true, "bare_ionisation_energy_eV": 4.9, "bare_electron_affinity_eV": 1.22}, "film": {"formula": "In4Sn3O12", "space_group": "P-1", "lattice_lengths_A": [6.178, 6.266, 12.492], "face": "(001)", "cells_in_the_ending": 1, "outer_planes_before_relaxing": "InO₂, SnO at 0.7 Å, O at 1.5 Å, InO at 1.9 Å", "on_the_relaxed_bare_face": "each element's outermost atom lies at a depth of 0.0 Å for O, 0.4 Å for In and 1.2 Å for Sn", "note": "The lattice lengths are the unstrained crystal's, and the bare levels the strained film's.", "hse06_gap_eV": 2.78, "r2scan_rvv10_gap_without_spin_orbit_coupling_eV": 1.78, "spin_orbit_coupling_included": true, "bare_ionisation_energy_eV": 8.25, "bare_electron_affinity_eV": 5.47}, "fit": "3 cells of In₄Sn₃O₁₂(001) on 8 of Li₂Se(111), with [110] along [10-1], in 122.8 Å² and 372 atoms; the film is strained by +4.8% and +2.3% in the plane and −3.2% along its normal", "values": {"valence_offset_eV": -2.43, "conduction_offset_eV": -3.33, "work_of_separation_J_per_m2": 1.11, "shortest_distance_across_A": 1.76, "interface_dipole_eV": 0.91, "alignment": "staggered (type II), with the lower conduction edge in In₄Sn₃O₁₂ and the higher valence edge in Li₂Se"}, "standard_errors": {"valence_offset_eV": 0.2, "conduction_offset_eV": 0.2, "interface_dipole_eV": 0.2}, "definitions": {"valence_offset_eV": "The film's valence edge less the substrate's.", "conduction_offset_eV": "The film's conduction edge less the substrate's.", "work_of_separation_J_per_m2": "The energy to part the interface into two relaxed slabs, with the film still strained.", "shortest_distance_across_A": "The shortest distance between an atom of the substrate and one of the film.", "interface_dipole_eV": "How far joining raises the film's levels against the substrate's, from where a common vacuum level puts them.", "standard_errors": "Rough allowances for tied endings, a field in a slab, charge in r²SCAN's bands or a semimetal's gap on the k-mesh. They aren't statistical, and leave out the method's own error."}, "search": ["the learned potential PET-MAD, with D3's dispersion, relaxed 48 placings of 3 pairs of endings, and has a work of separation of 1.25 J/m² for this one", "Li₂Se ends, before relaxing and in one cell of its face, in Li, Se at 0.9 Å, Li at 1.7 Å", "In₄Sn₃O₁₂ ends, before relaxing and in one cell of its face, in InO₂, SnO at 0.7 Å, O at 1.5 Å, InO at 1.9 Å"], "other_endings": ["in the same DFT with In₄Sn₃O₁₂ ending in SnO₂, InO at 0.6 Å, O at 1.4 Å, InO at 1.9 Å, which ranks 0.05 J/m² behind: valence offset −2.15 eV, conduction offset −3.04 eV, dipole +1.10 eV and work of separation 0.97 J/m², with a bare ionisation energy of 8.15 eV for In₄Sn₃O₁₂ and O–Li nearest across (its joined cell's furthest atom, of Li, moved 2.46 Å; less sure, for a rearranged joined cell and the start of a reaction or of mixing)", "in the same DFT with In₄Sn₃O₁₂ ending in InO, O at 0.5 Å, SnO at 1.3 Å, InO₂ at 1.9 Å (the cut goes through a plane of InO₂, and leaves it partly filled, with InO), which ranks 0.31 J/m² behind: valence offset −2.55 eV, conduction offset −3.45 eV, dipole +1.17 eV and work of separation 0.89 J/m², with a bare ionisation energy of 8.62 eV for In₄Sn₃O₁₂ and O–Li nearest across (its joined cell's furthest atom, of Li, moved 1.90 Å; less sure, for a field in a slab, charge in r²SCAN's own bands and a rearranged joined cell)"], "bonding": "shortest distance across 1.76 Å (O–Li, the film's atom first); contacts within 1.17 times their covalent radii and 0.7 Å of both atoms' shortest: O–Li 10.6 per nm² at 1.76–2.04 Å, In–Se 2.4 per nm² at 2.65–2.73 Å, Sn–Se 0.8 per nm² at 2.65 Å", "structure": {"cell_A": [[-8.42, 0.0, 0.0], [4.21, -14.584, 0.0], [0.0, 0.0, 56.0]], "symbols": "Li Se Li Li Se Li Li Se Li Li Se Li Li Se Li Li Se Li Li Se Li Li Se Li Li Se Li Li Se Li Li Se Li Li Se Li Li Se Li Li Se Li Li Se Li Li Se Li Li Se Li Li Se Li Li Se Li Li Se Li Li Se Li Li Se Li Li Se Li Li Se Li Li Se Li Li Se Li Li Se Li Li Se Li Li Se Li Li Se Li Li Se Li Li Se Li Li Se Li Li Se Li Li Se Li Li Se Li Li Se Li Li Se Li Li Se Li Li Se Li Li Se Li Li Se Li Li Se Li Li Se Li Li Se Li Li Se Li Li Se Li Li Se Li O O In Sn O O In O O Sn O O In O In O Sn O O O O Sn O In O In O O Sn O O In O O Sn In O O O O In Sn O O In O O Sn O O In O In O Sn O O O O Sn O In O In O O Sn O O In O O Sn In O O O O In Sn O O In O O Sn O O In O In O Sn O O O O Sn O In O In O O Sn O O In O O Sn In O O O O In Sn O O In O O Sn O O In O In O Sn O O O O Sn O In O In O O Sn O O In O O Sn In O O O O In Sn O O In O O Sn O O In O In O Sn O O O O Sn O In O In O O Sn O O In O O Sn In O O O O In Sn O O In O O Sn O O In O In O Sn O O O O Sn O In O In O O Sn O O In O O Sn In O O", "substrate_atoms": 144, "positions_from_the_learned_potential_A": [[-2.1, -10.94, 6.55], [0.0, -9.72, 7.22], [-2.1, -8.5, 8.12], [-0.0, -9.72, 9.81], [-2.11, -8.51, 10.68], [-2.1, -10.94, 11.53], [-2.1, -8.51, 13.24], [-2.1, -10.94, 14.1], [0.0, -9.72, 14.96], [-2.1, -10.94, 16.68], [0.0, -9.72, 17.54], [-2.1, -8.51, 18.4], [0.0, -9.72, 20.12], [-2.12, -8.57, 20.93], [-2.18, -11.02, 21.77], [-2.15, -8.6, 23.5], [-1.77, -10.62, 25.25], [-0.76, -8.17, 25.99], [-4.21, -7.29, 6.55], [-2.1, -6.08, 7.22], [-4.21, -4.86, 8.12], [-2.11, -6.08, 9.81], [-4.21, -4.86, 10.68], [-4.21, -7.29, 11.53], [-4.21, -4.86, 13.24], [-4.21, -7.29, 14.1], [-2.1, -6.08, 14.96], [-4.21, -7.29, 16.68], [-2.1, -6.08, 17.54], [-4.21, -4.86, 18.4], [-2.1, -6.08, 20.12], [-4.2, -4.85, 20.89], [-4.23, -7.28, 21.72], [-4.22, -4.79, 23.49], [-4.24, -7.23, 24.16], [-2.01, -6.32, 24.84], [-6.31, -3.64, 6.55], [-4.21, -2.43, 7.22], [-6.31, -1.21, 8.12], [-4.21, -2.43, 9.81], [-6.32, -1.22, 10.68], [-6.32, -3.65, 11.53], [-6.32, -1.22, 13.24], [-6.32, -3.65, 14.1], [-4.21, -2.43, 14.96], [-6.32, -3.65, 16.68], [-4.21, -2.43, 17.54], [-6.32, -1.22, 18.4], [-4.21, -2.43, 20.12], [-6.31, -1.18, 20.97], [-6.33, -3.62, 21.76], [-6.33, -1.2, 23.69], [-6.34, -3.71, 24.21], [-4.88, -2.28, 25.79], [2.11, -10.94, 6.55], [-4.21, -9.72, 7.22], [2.11, -8.5, 8.12], [-4.21, -9.72, 9.81], [2.1, -8.51, 10.68], [2.1, -10.94, 11.53], [2.1, -8.51, 13.24], [2.1, -10.94, 14.1], [-4.21, -9.72, 14.96], [2.1, -10.94, 16.68], [-4.21, -9.72, 17.54], [2.1, -8.51, 18.4], [-4.21, -9.72, 20.12], [2.11, -8.53, 20.88], [2.19, -10.96, 21.93], [2.13, -8.56, 23.5], [2.26, -10.76, 24.51], [-3.63, -8.14, 26.35], [0.0, -7.29, 6.55], [-6.31, -6.08, 7.22], [0.0, -4.86, 8.12], [-6.32, -6.08, 9.81], [-0.0, -4.86, 10.68], [0.0, -7.29, 11.53], [0.0, -4.86, 13.24], [0.0, -7.29, 14.1], [-6.32, -6.08, 14.96], [0.0, -7.29, 16.68], [-6.32, -6.08, 17.54], [0.0, -4.86, 18.4], [-6.32, -6.08, 20.12], [-0.03, -4.84, 20.88], [-0.0, -7.29, 21.59], [-0.04, -4.79, 23.47], [0.04, -7.26, 23.96], [-6.34, -6.07, 24.57], [-2.1, -3.64, 6.55], [0.0, -2.43, 7.22], [-2.1, -1.21, 8.12], [-0.0, -2.43, 9.81], [-2.11, -1.22, 10.68], [-2.1, -3.65, 11.53], [-2.1, -1.22, 13.24], [-2.1, -3.65, 14.1], [0.0, -2.43, 14.96], [-2.1, -3.65, 16.68], [0.0, -2.43, 17.54], [-2.1, -1.22, 18.4], [0.0, -2.43, 20.12], [-2.08, -1.23, 21.03], [-2.14, -3.66, 21.84], [-2.08, -1.35, 23.91], [-2.15, -3.86, 24.51], [0.49, -3.0, 26.18], [0.0, -14.58, 6.55], [2.11, -13.37, 7.22], [0.0, -12.15, 8.12], [2.1, -13.37, 9.81], [-0.0, -12.15, 10.68], [-4.21, -0.0, 11.53], [-0.0, -12.15, 13.24], [-4.21, -0.0, 14.1], [2.1, -13.37, 14.96], [-4.21, -0.0, 16.68], [2.1, -13.37, 17.54], [-0.0, -12.15, 18.4], [2.1, -13.37, 20.12], [-0.01, -12.13, 21.05], [-4.17, -0.01, 21.97], [0.09, -12.05, 23.76], [-4.11, -0.02, 24.48], [2.22, -13.2, 25.47], [-4.21, -14.58, 6.55], [-2.1, -13.37, 7.22], [-4.21, -12.15, 8.12], [-2.11, -13.37, 9.81], [-4.21, -12.15, 10.68], [0.0, 0.0, 11.53], [-4.21, -12.15, 13.24], [0.0, 0.0, 14.1], [-2.1, -13.37, 14.96], [0.0, 0.0, 16.68], [-2.1, -13.37, 17.54], [-4.21, -12.15, 18.4], [-2.1, -13.37, 20.12], [-4.22, -12.16, 20.93], [-4.21, -14.49, 22.01], [-3.93, -12.02, 25.25], [0.0, -0.06, 24.61], [-0.0, -13.04, 26.34], [-2.47, -1.67, 49.45], [-5.32, -0.57, 49.11], [-1.86, -3.51, 49.02], [-6.77, -1.69, 48.26], [-7.92, -0.05, 48.7], [0.38, -3.27, 48.16], [0.74, -5.7, 47.89], [-5.13, -2.47, 47.29], [-2.36, -3.26, 46.97], [-4.17, -13.95, 46.81], [-1.74, -0.34, 46.49], [-7.44, -1.23, 46.32], [-0.46, -2.96, 46.07], [-0.09, -5.12, 45.89], [-5.68, -1.72, 45.07], [-4.42, -13.24, 44.91], [-6.74, -5.15, 44.58], [-1.65, -2.27, 44.47], [-7.28, -3.14, 44.42], [-6.77, -0.49, 43.51], [-3.97, -1.37, 43.46], [-3.1, -13.08, 43.37], [-1.28, -0.15, 42.95], [0.07, -1.9, 42.81], [-1.32, -3.39, 42.12], [-5.2, -0.76, 41.85], [-6.7, -2.4, 41.52], [-3.96, -12.99, 41.48], [-5.8, -4.23, 41.07], [0.85, -5.28, 40.72], [-0.57, -1.13, 40.51], [-2.15, -2.79, 40.26], [-6.11, -0.17, 39.98], [-6.13, -3.42, 39.21], [-7.36, -1.65, 39.26], [0.07, -5.09, 38.72], [-0.48, -3.0, 38.58], [-3.18, -11.97, 38.55], [-5.78, -1.34, 37.69], [-0.06, -0.58, 37.67], [3.6, -13.08, 37.52], [-1.6, -1.94, 36.99], [1.38, -5.03, 37.03], [-2.86, -13.13, 36.26], [-6.81, -0.8, 35.99], [0.03, -2.45, 35.74], [-5.61, -3.16, 35.52], [1.04, -4.22, 35.17], [-5.0, -0.32, 34.77], [-2.26, -1.18, 34.73], [-3.76, -12.55, 34.39], [-7.65, -0.2, 34.13], [-0.61, -1.68, 33.43], [0.74, -3.43, 33.3], [-5.86, -0.23, 32.88], [-4.99, -2.22, 32.78], [-2.19, -3.09, 32.73], [-1.66, -0.44, 31.79], [-7.3, -1.35, 31.79], [-6.41, -3.32, 31.71], [-0.36, -4.98, 31.27], [-3.27, -1.86, 31.23], [-4.63, -13.06, 30.38], [-0.06, -0.64, 30.19], [-1.57, -2.42, 29.91], [-7.21, -3.24, 29.8], [-0.54, -4.2, 29.39], [-6.59, -0.46, 29.19], [0.46, -5.92, 28.81], [-5.53, -2.45, 28.61], [-0.9, -0.35, 28.15], [-0.93, -3.41, 27.51], [-2.2, -1.86, 28.01], [-7.28, -0.05, 27.07], [-3.84, -12.61, 27.16], [-6.47, -1.97, 26.86], [1.74, -6.53, 49.45], [-1.11, -5.43, 49.11], [2.35, -8.37, 49.02], [-2.56, -6.56, 48.26], [-3.71, -4.91, 48.7], [-3.83, -8.13, 48.16], [-3.47, -10.56, 47.89], [-0.92, -7.33, 47.29], [1.85, -8.12, 46.97], [-4.17, -4.23, 46.81], [-5.95, -5.2, 46.49], [-3.23, -6.09, 46.32], [-4.67, -7.82, 46.07], [-4.3, -9.98, 45.89], [-1.47, -6.58, 45.07], [-4.42, -3.51, 44.91], [-2.53, -10.01, 44.58], [-5.86, -7.13, 44.47], [-3.07, -8.01, 44.42], [-2.56, -5.35, 43.51], [0.24, -6.23, 43.46], [-3.1, -3.36, 43.37], [-5.49, -5.01, 42.95], [-4.14, -6.76, 42.81], [-5.53, -8.25, 42.12], [-0.99, -5.62, 41.85], [-2.49, -7.26, 41.52], [-3.96, -3.27, 41.48], [-1.59, -9.09, 41.07], [-3.36, -10.14, 40.72], [-4.78, -5.99, 40.51], [2.06, -7.65, 40.26], [-1.9, -5.04, 39.98], [-1.92, -8.28, 39.21], [-3.15, -6.51, 39.26], [-4.14, -9.95, 38.72], [-4.69, -7.86, 38.58], [-3.18, -2.25, 38.55], [-1.57, -6.2, 37.69], [-4.27, -5.45, 37.67], [-4.82, -3.36, 37.52], [-5.81, -6.8, 36.99], [-2.83, -9.89, 37.03], [-2.86, -3.41, 36.26], [-2.6, -5.66, 35.99], [-4.18, -7.31, 35.74], [-1.4, -8.02, 35.52], [-3.17, -9.08, 35.17], [-0.79, -5.18, 34.77], [-6.47, -6.04, 34.73], [-3.76, -2.83, 34.39], [-3.44, -5.06, 34.13], [-4.82, -6.54, 33.43], [-3.47, -8.29, 33.3], [-1.65, -5.09, 32.88], [-0.78, -7.08, 32.78], [2.02, -7.95, 32.73], [-5.85, -5.32, 31.75], [-3.07, -6.17, 31.74], [-2.2, -8.18, 31.69], [-4.56, -9.8, 31.31], [0.96, -6.74, 31.22], [-4.61, -3.35, 30.35], [-4.22, -5.53, 30.09], [-5.78, -7.32, 29.89], [-3.0, -8.04, 29.78], [-4.76, -9.12, 29.41], [-2.28, -5.3, 29.04], [-3.7, -10.78, 29.0], [-1.24, -7.39, 28.58], [-4.96, -5.4, 28.0], [-5.02, -8.39, 27.52], [-6.33, -6.88, 27.95], [-2.93, -4.91, 27.0], [-3.72, -2.96, 27.27], [-2.14, -6.94, 26.73], [-2.47, -11.4, 49.45], [-5.32, -10.29, 49.11], [-1.86, -13.23, 49.02], [1.65, -11.42, 48.26], [0.5, -9.77, 48.7], [0.38, -12.99, 48.16], [-3.47, -0.84, 47.89], [3.29, -12.19, 47.29], [-2.36, -12.98, 46.97], [0.04, -9.09, 46.81], [-1.74, -10.06, 46.49], [0.98, -10.95, 46.32], [-0.46, -12.68, 46.07], [-4.3, -0.25, 45.89], [2.74, -11.44, 45.07], [-0.21, -8.37, 44.91], [-2.53, -0.29, 44.58], [-1.65, -11.99, 44.47], [1.14, -12.87, 44.42], [1.65, -10.22, 43.51], [-3.97, -11.09, 43.46], [1.11, -8.22, 43.37], [-1.28, -9.87, 42.95], [0.07, -11.62, 42.81], [-1.32, -13.11, 42.12], [-5.2, -10.48, 41.85], [1.72, -12.12, 41.52], [0.25, -8.13, 41.48], [2.62, -13.95, 41.07], [-3.36, -0.42, 40.72], [-0.57, -10.85, 40.51], [-2.15, -12.51, 40.26], [2.31, -9.9, 39.98], [2.29, -13.14, 39.21], [1.06, -11.37, 39.26], [-4.14, -0.23, 38.72], [-0.48, -12.72, 38.58], [1.03, -7.11, 38.55], [2.64, -11.06, 37.69], [-0.06, -10.31, 37.67], [-0.61, -8.22, 37.52], [-1.6, -11.66, 36.99], [-2.83, -0.16, 37.03], [1.35, -8.27, 36.26], [1.61, -10.52, 35.99], [0.03, -12.18, 35.74], [2.81, -12.88, 35.52], [1.04, -13.94, 35.17], [-5.0, -10.04, 34.77], [-2.26, -10.91, 34.73], [0.45, -7.69, 34.39], [0.77, -9.92, 34.13], [-0.61, -11.4, 33.43], [0.74, -13.16, 33.3], [2.56, -9.95, 32.88], [3.43, -11.94, 32.78], [-2.19, -12.82, 32.73], [-1.63, -10.15, 31.78], [1.15, -11.02, 31.76], [2.01, -13.02, 31.71], [-4.59, -0.11, 31.32], [-3.24, -11.58, 31.16], [-0.38, -8.19, 30.37], [0.01, -10.41, 30.12], [-1.56, -12.09, 29.86], [1.14, -12.95, 29.86], [-0.65, -13.88, 29.46], [1.98, -10.29, 29.0], [-3.81, -1.0, 28.95], [2.89, -12.42, 28.54], [-0.76, -10.12, 28.16], [-1.26, -13.32, 27.54], [-2.22, -11.5, 27.81], [1.2, -10.17, 26.95], [0.64, -8.06, 27.23], [1.52, -12.3, 27.02]], "relaxed_positions_A": [[-2.1, -10.94, 6.55], [0.0, -9.72, 7.22], [-2.1, -8.5, 8.12], [-0.0, -9.72, 9.81], [-2.11, -8.51, 10.68], [-2.1, -10.94, 11.53], [-2.1, -8.51, 13.24], [-2.1, -10.94, 14.1], [0.0, -9.72, 14.96], [-2.1, -10.94, 16.68], [0.0, -9.72, 17.54], [-2.1, -8.51, 18.4], [0.0, -9.72, 20.12], [-2.12, -8.56, 20.95], [-2.17, -11.0, 21.65], [-2.14, -8.56, 23.47], [-1.81, -10.57, 25.35], [-0.74, -8.16, 26.02], [-4.21, -7.29, 6.55], [-2.1, -6.08, 7.22], [-4.21, -4.86, 8.12], [-2.11, -6.08, 9.81], [-4.21, -4.86, 10.68], [-4.21, -7.29, 11.53], [-4.21, -4.86, 13.24], [-4.21, -7.29, 14.1], [-2.1, -6.08, 14.96], [-4.21, -7.29, 16.68], [-2.1, -6.08, 17.54], [-4.21, -4.86, 18.4], [-2.1, -6.08, 20.12], [-4.21, -4.85, 20.93], [-4.23, -7.27, 21.72], [-4.21, -4.78, 23.49], [-4.24, -7.22, 24.2], [-2.0, -6.33, 24.87], [-6.31, -3.64, 6.55], [-4.21, -2.43, 7.22], [-6.31, -1.21, 8.12], [-4.21, -2.43, 9.81], [-6.32, -1.22, 10.68], [-6.32, -3.65, 11.53], [-6.32, -1.22, 13.24], [-6.32, -3.65, 14.1], [-4.21, -2.43, 14.96], [-6.32, -3.65, 16.68], [-4.21, -2.43, 17.54], [-6.32, -1.22, 18.4], [-4.21, -2.43, 20.12], [-6.31, -1.18, 21.02], [-6.33, -3.62, 21.78], [-6.32, -1.2, 23.66], [-6.34, -3.72, 24.27], [-4.87, -2.29, 25.79], [2.11, -10.94, 6.55], [-4.21, -9.72, 7.22], [2.11, -8.5, 8.12], [-4.21, -9.72, 9.81], [2.1, -8.51, 10.68], [2.1, -10.94, 11.53], [2.1, -8.51, 13.24], [2.1, -10.94, 14.1], [-4.21, -9.72, 14.96], [2.1, -10.94, 16.68], [-4.21, -9.72, 17.54], [2.1, -8.51, 18.4], [-4.21, -9.72, 20.12], [2.12, -8.53, 20.91], [2.18, -10.95, 21.9], [2.13, -8.55, 23.48], [2.22, -10.75, 24.58], [-3.6, -8.2, 26.34], [0.0, -7.29, 6.55], [-6.31, -6.08, 7.22], [0.0, -4.86, 8.12], [-6.32, -6.08, 9.81], [-0.0, -4.86, 10.68], [0.0, -7.29, 11.53], [0.0, -4.86, 13.24], [0.0, -7.29, 14.1], [-6.32, -6.08, 14.96], [0.0, -7.29, 16.68], [-6.32, -6.08, 17.54], [0.0, -4.86, 18.4], [-6.32, -6.08, 20.12], [-0.03, -4.84, 20.91], [0.01, -7.29, 21.61], [-0.04, -4.79, 23.48], [0.04, -7.26, 24.0], [-6.34, -6.08, 24.56], [-2.1, -3.64, 6.55], [0.0, -2.43, 7.22], [-2.1, -1.21, 8.12], [-0.0, -2.43, 9.81], [-2.11, -1.22, 10.68], [-2.1, -3.65, 11.53], [-2.1, -1.22, 13.24], [-2.1, -3.65, 14.1], [0.0, -2.43, 14.96], [-2.1, -3.65, 16.68], [0.0, -2.43, 17.54], [-2.1, -1.22, 18.4], [0.0, -2.43, 20.12], [-2.08, -1.23, 21.09], [-2.13, -3.67, 21.78], [-2.08, -1.34, 23.85], [-2.16, -3.87, 24.62], [0.5, -2.98, 26.16], [0.0, -14.58, 6.55], [2.11, -13.37, 7.22], [0.0, -12.15, 8.12], [2.1, -13.37, 9.81], [-0.0, -12.15, 10.68], [-4.21, 0.0, 11.53], [0.0, -12.15, 13.24], [-4.21, 0.0, 14.1], [2.1, -13.37, 14.96], [-4.21, 0.0, 16.68], [2.1, -13.37, 17.54], [0.0, -12.15, 18.4], [2.1, -13.37, 20.12], [-0.0, -12.13, 21.1], [-4.17, -0.02, 21.96], [0.05, -12.08, 23.73], [-4.11, -0.03, 24.52], [2.18, -13.22, 25.44], [-4.21, -14.58, 6.55], [-2.1, -13.37, 7.22], [-4.21, -12.15, 8.12], [-2.11, -13.37, 9.81], [-4.21, -12.15, 10.68], [0.0, 0.0, 11.53], [-4.21, -12.15, 13.24], [0.0, 0.0, 14.1], [-2.1, -13.37, 14.96], [0.0, 0.0, 16.68], [-2.1, -13.37, 17.54], [-4.21, -12.15, 18.4], [-2.1, -13.37, 20.12], [-4.22, -12.16, 20.97], [-4.2, -14.49, 21.97], [-3.95, -12.02, 25.28], [0.01, -0.04, 24.67], [-0.0, -13.11, 26.38], [-2.48, -1.66, 49.47], [-5.32, -0.56, 49.13], [-1.86, -3.5, 49.04], [-6.78, -1.68, 48.28], [-7.93, -0.04, 48.72], [0.37, -3.26, 48.18], [0.73, -5.69, 47.91], [-5.14, -2.46, 47.31], [-2.36, -3.25, 46.99], [-4.17, -13.94, 46.83], [-1.74, -0.33, 46.51], [-7.45, -1.22, 46.34], [-0.46, -2.95, 46.09], [-0.09, -5.11, 45.91], [-5.69, -1.71, 45.09], [-4.42, -13.23, 44.93], [-6.75, -5.14, 44.61], [-1.66, -2.26, 44.49], [-7.28, -3.13, 44.44], [-6.78, -0.48, 43.54], [-3.98, -1.36, 43.48], [-3.11, -13.07, 43.39], [-1.29, -0.14, 42.97], [0.06, -1.89, 42.83], [-1.32, -3.38, 42.14], [-5.21, -0.75, 41.87], [-6.71, -2.39, 41.54], [-3.97, -12.98, 41.5], [-5.8, -4.22, 41.09], [0.85, -5.27, 40.75], [-0.58, -1.12, 40.53], [-2.16, -2.78, 40.28], [-6.12, -0.17, 40.0], [-6.14, -3.41, 39.24], [-7.37, -1.64, 39.28], [0.06, -5.08, 38.74], [-0.49, -2.99, 38.6], [-3.19, -11.96, 38.57], [-5.79, -1.33, 37.71], [-0.07, -0.57, 37.69], [3.59, -13.07, 37.54], [-1.61, -1.93, 37.01], [1.37, -5.02, 37.05], [-2.86, -13.13, 36.29], [-6.82, -0.79, 36.01], [0.02, -2.44, 35.76], [-5.62, -3.15, 35.54], [1.03, -4.21, 35.2], [-5.01, -0.31, 34.79], [-2.27, -1.17, 34.75], [-3.77, -12.54, 34.42], [-7.66, -0.19, 34.15], [-0.62, -1.67, 33.46], [0.73, -3.42, 33.32], [-5.87, -0.22, 32.9], [-4.99, -2.21, 32.8], [-2.2, -3.08, 32.76], [-1.66, -0.44, 31.85], [-7.3, -1.34, 31.83], [-6.4, -3.32, 31.72], [-0.37, -4.96, 31.31], [-3.27, -1.85, 31.22], [-4.63, -13.06, 30.42], [-0.05, -0.64, 30.21], [-1.57, -2.41, 29.95], [-7.21, -3.25, 29.84], [-0.55, -4.2, 29.41], [-6.59, -0.46, 29.23], [0.47, -5.93, 28.9], [-5.52, -2.47, 28.63], [-0.91, -0.32, 28.2], [-0.87, -3.37, 27.56], [-2.19, -1.85, 28.03], [-7.28, -0.04, 27.07], [-3.84, -12.6, 27.22], [-6.46, -1.96, 26.89], [1.73, -6.53, 49.47], [-1.11, -5.42, 49.13], [2.35, -8.36, 49.04], [-2.57, -6.55, 48.28], [-3.72, -4.9, 48.72], [-3.84, -8.12, 48.18], [-3.48, -10.55, 47.91], [-0.93, -7.32, 47.31], [1.85, -8.11, 46.99], [-4.17, -4.22, 46.83], [-5.95, -5.19, 46.51], [-3.24, -6.08, 46.34], [-4.68, -7.81, 46.09], [-4.3, -9.97, 45.91], [-1.48, -6.57, 45.09], [-4.42, -3.5, 44.93], [-2.54, -10.0, 44.61], [-5.87, -7.12, 44.49], [-3.07, -8.0, 44.44], [-2.57, -5.34, 43.54], [0.23, -6.22, 43.48], [-3.11, -3.35, 43.39], [-5.5, -5.0, 42.97], [-4.15, -6.75, 42.83], [-5.53, -8.24, 42.14], [-1.0, -5.61, 41.87], [-2.5, -7.25, 41.54], [-3.97, -3.26, 41.5], [-1.59, -9.08, 41.09], [-3.36, -10.14, 40.75], [-4.79, -5.98, 40.53], [2.05, -7.64, 40.28], [-1.91, -5.03, 40.0], [-1.93, -8.27, 39.24], [-3.16, -6.5, 39.28], [-4.15, -9.94, 38.74], [-4.7, -7.85, 38.6], [-3.19, -2.24, 38.57], [-1.58, -6.19, 37.71], [-4.28, -5.44, 37.69], [-4.83, -3.35, 37.54], [-5.82, -6.79, 37.01], [-2.84, -9.88, 37.05], [-2.86, -3.4, 36.29], [-2.61, -5.65, 36.01], [-4.19, -7.3, 35.76], [-1.41, -8.01, 35.54], [-3.18, -9.07, 35.2], [-0.8, -5.17, 34.79], [-6.48, -6.04, 34.75], [-3.77, -2.82, 34.42], [-3.44, -5.05, 34.15], [-4.83, -6.53, 33.46], [-3.48, -8.29, 33.32], [-1.66, -5.08, 32.9], [-0.78, -7.07, 32.8], [2.01, -7.95, 32.76], [-5.86, -5.31, 31.81], [-3.08, -6.16, 31.78], [-2.2, -8.17, 31.71], [-4.57, -9.78, 31.35], [0.96, -6.72, 31.21], [-4.61, -3.36, 30.4], [-4.2, -5.53, 30.1], [-5.77, -7.31, 29.92], [-3.0, -8.02, 29.82], [-4.75, -9.12, 29.43], [-2.28, -5.29, 29.05], [-3.63, -10.75, 29.07], [-1.22, -7.42, 28.59], [-4.97, -5.37, 28.03], [-4.99, -8.37, 27.56], [-6.32, -6.87, 27.97], [-2.96, -4.94, 27.0], [-3.72, -2.96, 27.33], [-2.14, -6.97, 26.77], [-2.48, -11.39, 49.47], [-5.32, -10.28, 49.13], [-1.86, -13.22, 49.04], [1.64, -11.41, 48.28], [0.49, -9.76, 48.72], [0.37, -12.98, 48.18], [-3.48, -0.83, 47.91], [3.28, -12.19, 47.31], [-2.36, -12.97, 46.99], [0.04, -9.08, 46.83], [-1.74, -10.05, 46.51], [0.97, -10.94, 46.34], [-0.46, -12.67, 46.09], [-4.3, -0.25, 45.91], [2.73, -11.43, 45.09], [-0.21, -8.37, 44.93], [-2.54, -0.28, 44.61], [-1.66, -11.98, 44.49], [1.14, -12.86, 44.44], [1.64, -10.21, 43.54], [-3.98, -11.08, 43.48], [1.1, -8.21, 43.39], [-1.29, -9.86, 42.97], [0.06, -11.62, 42.83], [-1.32, -13.1, 42.14], [-5.21, -10.47, 41.87], [1.71, -12.11, 41.54], [0.24, -8.12, 41.5], [2.62, -13.94, 41.09], [-3.36, -0.41, 40.75], [-0.58, -10.84, 40.53], [-2.16, -12.5, 40.28], [2.3, -9.89, 40.0], [2.28, -13.13, 39.24], [1.05, -11.36, 39.28], [-4.15, -0.22, 38.74], [-0.49, -12.71, 38.6], [1.02, -7.1, 38.57], [2.63, -11.05, 37.71], [-0.07, -10.3, 37.69], [-0.62, -8.21, 37.54], [-1.61, -11.65, 37.01], [-2.84, -0.15, 37.05], [1.35, -8.26, 36.29], [1.6, -10.51, 36.01], [0.02, -12.17, 35.76], [2.8, -12.87, 35.54], [1.03, -13.93, 35.2], [-5.01, -10.03, 34.79], [-2.27, -10.9, 34.75], [0.44, -7.68, 34.42], [0.76, -9.91, 34.15], [-0.62, -11.4, 33.46], [0.73, -13.15, 33.32], [2.55, -9.94, 32.9], [3.43, -11.93, 32.8], [-2.2, -12.81, 32.76], [-1.64, -10.15, 31.84], [1.15, -11.01, 31.79], [2.01, -13.02, 31.73], [-4.6, -0.09, 31.36], [-3.23, -11.56, 31.16], [-0.38, -8.2, 30.41], [0.03, -10.41, 30.13], [-1.52, -12.09, 29.92], [1.14, -12.96, 29.9], [-0.66, -13.89, 29.49], [2.01, -10.31, 29.03], [-3.79, -1.0, 29.03], [2.87, -12.47, 28.54], [-0.73, -10.11, 28.21], [-1.26, -13.32, 27.59], [-2.2, -11.48, 27.82], [1.19, -10.19, 26.96], [0.64, -8.06, 27.3], [1.49, -12.34, 27.05]], "largest_force_eV_per_A": 0.015}, "notes_on_the_results": {"warnings": ["In r²SCAN's narrower gaps the two crystals' bands overlap, so charge that passes between them may make the offsets too small.", "The joined cell has rearranged, moving an atom of Li in Li₂Se by 2.4 Å, and another search could end elsewhere."]}, "run_times": ["structure search with the learned potential PET-MAD and D3 (372 atoms): 1,832 s on 16 vCPUs (AMD EPYC).", "r²SCAN+rVV10 potentials and edges of a bulk crystal in our DFT code, 2 runs (3 to 38 atoms): 9 to 14 s each on 16 vCPUs (AMD EPYC).", "HSE06 band edges of a bulk crystal in our DFT code (3 atoms): 5 s on 16 vCPUs (AMD EPYC).", "HSE06 band edges of a bulk crystal in our DFT code (38 atoms): 17 s on 60 vCPUs (AMD EPYC).", "r²SCAN+rVV10 relaxation of a slab in our DFT code, 7 runs (144 to 372 atoms): 81 to 2,160 s each on 16 vCPUs (AMD EPYC, Intel Xeon).", "r²SCAN+rVV10 single point of a slab in our DFT code, 3 runs (372 atoms): 395 to 572 s each on 60 vCPUs (Intel Xeon).", "r²SCAN+rVV10 single point of a slab in our DFT code, 4 runs (144 to 228 atoms): 148 to 487 s each on 16 vCPUs (Intel Xeon)."]}